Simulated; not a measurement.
{"material": "P4/mmm TaRu(101) on P-4m2 CdZnTe₂(112) [zincblende (110)]", "family": "metals on semiconductors and insulators", "design": {"substrate": "CdZnTe2", "film": "TaRu", "fit": 1}, "method": "One abrupt interface between two stoichiometric slabs in vacuum, at 0 K, with the film strained to the substrate. Indices are on the axes of each space group's standard setting. Each crystal was relaxed beforehand in r²SCAN+rVV10 in VASP. The learned potential PET-MAD ranked its faces and endings, and with D3 chose the arrangement, and but for magnetic metals and some other magnets set the film's thinning and inner displacements and each slab's far face, which DFT holds as they are. r²SCAN+rVV10 in our DFT code (PAW, 480 eV, dipole correction) relaxed up to 6 Å on each side of the interface, and the same atoms of each slab alone, for up to three pairs of endings. The values are those of the pair with the highest work of separation less the cost of its two cuts, which is the potential's less what the bare slabs gain in DFT. Band edges are those of the unstrained bulk crystals in HSE06, plus any spin–orbit shift from r²SCAN in VASP, lined up by the atoms' potentials in each slab's middle, and followed to the interface along any field there.", "check_against_measurements": {"summary": "The barriers were compared with published measurements on 249 pairs, whatever face was measured and with a pair's two barriers related by its measured gap, and were 0.45 eV off for electrons and 0.53 for holes (root mean square), with the largest misses on wide gaps. Their differences between two substrates under one metal beat predicting none, though for electrons only narrowly without the gaps of over 5 eV, but those between two metals on one substrate didn't: they were 0.44 eV off against 0.38, though 70% of those measured at 0.2 eV or more had the right sign. The works were compared with those of 62 pairs, mostly from liquid drops on ceramics or glass and then raised by 28% (the median by which the solid metals' calculated surface energies exceed their liquids' measured surface tensions), and were 0.76 J/m² too high on average, most of all on nitrides, SiC and diamond, and their differences were worse than predicting none (1.04 against 0.54 J/m²). The dipole is unchecked. Where two metals' barriers were calculated to differ by 0.65 eV or more, the measured difference was typically a third of that, so a ranking of metals is the calculation's, and may not hold in real contacts. The 25 electron barriers that were calculated at 0.6 eV or less, with 1.5 eV or more for holes, were 0.5 eV too low on average. About a fifth of the library was added after this comparison: most of its magnets, ordered alloys and semimetals, every crystal of over 24 atoms, and those with Pr, Nd or a noble gas. Eleven electron barriers with those metals, seven of them Cr's, were then 0.77 eV off, or 0.43 without Cr on BN, which was 2.2 eV too low. Three more were stopped unfinished.", "properties": {"electron barrier": {"bar": "missed, with an error in a change of substrate of 0.63 eV, against a bar of 0.40 and 1.31 for predicting no change", "least_change_taken_as_resolved": "0.65 eV"}, "hole barrier": {"bar": "missed, with an error in a change of substrate of 0.80 eV, against a bar of 0.40 and 1.71 for predicting no change", "least_change_taken_as_resolved": "0.8 eV"}}, "failed": {"a barrier's change between two metals on one substrate": "an error of 0.44 eV, against a bar of 0.40 and 0.38 for predicting no change", "work of separation": "an error in a change of 1.04 J/m², against a bar of 0.45 and 0.54 for predicting no change"}}, "known_limit": "Against measurements of liquid metals on crystals with a gap, this method's works of separation did worse than predicting no change. They are those of ideal, clean faces, and can be many times the measured ones, above all on diamond, SiC and nitrides.", "warnings": ["CdZnTe₂ is a small ordered cell, which stands for a crystal whose mixed atoms are usually disordered. Its gap and band edges may differ from a random one's by a few tenths of an eV.", "Nothing tests how far the two crystals would react in time, or whether this interface could be grown. Other faces, endings or oxygen contents can give very different values."], "caution": "Some of these results are doubtful; see the notes after them.", "substrate": {"formula": "CdZnTe2", "space_group": "P-4m2", "lattice_lengths_A": [4.431, 4.431, 6.381], "face": "(112)", "cells_in_the_ending": 1, "outer_planes_before_relaxing": "CdZnTe₂, CdZnTe₂ at 2.3 Å", "on_the_relaxed_bare_face": "each element's outermost atom lies at a depth of 0.0 Å for Te, 0.9 Å for Cd and 0.9 Å for Zn", "hse06_gap_eV": 1.53, "r2scan_rvv10_gap_without_spin_orbit_coupling_eV": 1.36, "spin_orbit_coupling_included": true, "bare_ionisation_energy_eV": 5.37, "bare_electron_affinity_eV": 3.84}, "film": {"formula": "TaRu", "space_group": "P4/mmm", "lattice_lengths_A": [3.042, 3.042, 3.378], "face": "(101)", "cells_in_the_ending": 1, "outer_planes_before_relaxing": "TaRu, TaRu at 2.3 Å", "on_the_relaxed_bare_face": "each element's outermost atom lies at a depth of 0.0 Å for Ta and 0.2 Å for Ru", "note": "The lattice lengths are the unstrained crystal's, and the bare levels the strained film's.", "bare_work_function_eV": 4.65}, "fit": "4 cells of TaRu(101) on 1 of CdZnTe₂(112), with [010] along [1-10], in 56.0 Å² and 88 atoms; the film is strained by +3.0% and −1.6% in the plane and −0.8% along its normal", "values": {"electron_barrier_eV": 0.0, "hole_barrier_eV": 1.53, "work_of_separation_J_per_m2": 1.7, "shortest_distance_across_A": 2.48, "interface_dipole_eV": 0.81}, "standard_errors": {"electron_barrier_eV": 0.2, "hole_barrier_eV": 0.2, "interface_dipole_eV": 0.2}, "definitions": {"electron_barrier_eV": "The substrate's conduction edge less the Fermi level.", "hole_barrier_eV": "The Fermi level less the substrate's valence edge.", "work_of_separation_J_per_m2": "The energy to part the interface into two relaxed slabs, with the film still strained.", "shortest_distance_across_A": "The shortest distance between an atom of the substrate and one of the film.", "interface_dipole_eV": "How far joining raises the film's levels against the substrate's, from where a common vacuum level puts them.", "standard_errors": "Rough allowances for tied endings, a field in a slab, charge in r²SCAN's bands or a semimetal's gap on the k-mesh. They aren't statistical, and leave out the method's own error."}, "search": ["the learned potential PET-MAD, with D3's dispersion, relaxed 32 placings, and has a work of separation of 2.02 J/m² for this one", "CdZnTe₂ ends, before relaxing and in one cell of its face, in CdZnTe₂, CdZnTe₂ at 2.3 Å", "TaRu ends, before relaxing and in one cell of its face, in TaRu, TaRu at 2.3 Å", "CdZnTe₂'s indices are on its ordered cell's axes, and its (112) is the (110) face of its parent zincblende"], "other_endings": [], "bonding": "shortest distance across 2.48 Å (Ru–Zn, the film's atom first); contacts within 1.17 times their covalent radii and 0.7 Å of both atoms' shortest: Ru–Zn 1.8 per nm² at 2.48 Å, Ru–Cd 1.8 per nm² at 2.62 Å, Ru–Te 3.6 per nm² at 2.79–2.91 Å, Ta–Te 7.1 per nm² at 2.81–2.92 Å, Ta–Zn 3.6 per nm² at 2.88–2.99 Å, Ta–Cd 1.8 per nm² at 3.08 Å", "structure": {"cell_A": [[6.266, 0.0, 0.0], [0.0, 8.943, 0.0], [0.0, 0.0, 48.0]], "symbols": "Te Cd Zn Te Te Cd Zn Te Te Cd Zn Te Te Cd Zn Te Te Cd Zn Te Te Cd Zn Te Te Cd Zn Te Te Cd Zn Te Te Cd Zn Te Te Cd Zn Te Ta Ru Ta Ru Ta Ru Ta Ru Ta Ru Ta Ru Ta Ru Ta Ru Ta Ru Ta Ru Ta Ru Ta Ru Ta Ru Ta Ru Ta Ru Ta Ru Ta Ru Ta Ru Ta Ru Ta Ru Ta Ru Ta Ru Ta Ru Ta Ru", "substrate_atoms": 40, "positions_from_the_learned_potential_A": [[1.54, 8.49, 6.96], [2.68, 1.92, 7.78], [2.69, 6.33, 7.81], [1.32, 4.25, 7.13], [4.73, 6.3, 9.41], [0.09, 8.62, 9.37], [0.02, 4.15, 9.41], [4.75, 2.0, 9.6], [1.56, 4.1, 11.59], [3.13, 6.42, 11.7], [3.13, 1.95, 11.7], [1.57, 8.75, 11.8], [4.7, 1.9, 13.85], [0.0, 4.23, 13.94], [0.0, 8.7, 13.94], [4.7, 6.56, 14.03], [1.57, 8.65, 16.08], [3.13, 2.03, 16.18], [3.13, 6.5, 16.18], [1.57, 4.36, 16.27], [4.7, 6.45, 18.32], [0.0, 8.78, 18.41], [0.0, 4.31, 18.41], [4.7, 2.17, 18.5], [1.57, 4.26, 20.55], [3.13, 6.59, 20.65], [3.13, 2.11, 20.65], [1.57, 8.92, 20.74], [4.7, 2.06, 22.8], [6.26, 4.38, 22.84], [6.21, 8.85, 22.79], [4.7, 6.7, 23.01], [1.5, 8.8, 24.94], [3.09, 2.15, 25.06], [3.11, 6.71, 25.08], [1.61, 4.54, 25.18], [4.31, 6.97, 27.52], [0.68, 8.83, 27.56], [1.04, 4.49, 27.71], [4.41, 2.51, 27.59], [5.88, 3.82, 41.04], [1.18, 1.6, 40.83], [5.88, 1.59, 38.8], [1.17, 3.83, 38.78], [5.88, 3.78, 36.54], [1.18, 1.54, 36.54], [5.87, 1.52, 34.33], [1.18, 3.76, 34.33], [5.86, 3.76, 32.08], [1.18, 1.53, 32.12], [5.91, 1.54, 29.76], [1.18, 3.74, 30.07], [5.88, 8.3, 41.04], [1.18, 6.07, 40.83], [5.88, 6.06, 38.8], [1.17, 8.3, 38.78], [5.88, 8.25, 36.54], [1.18, 6.02, 36.54], [5.88, 5.99, 34.33], [1.17, 8.23, 34.33], [5.87, 8.23, 32.08], [1.17, 5.99, 32.11], [5.89, 6.0, 29.71], [1.18, 8.22, 30.09], [2.75, 3.82, 41.04], [4.31, 1.6, 40.83], [2.74, 1.59, 38.8], [4.31, 3.83, 38.78], [2.74, 3.78, 36.54], [4.31, 1.54, 36.54], [2.75, 1.52, 34.33], [4.31, 3.75, 34.31], [2.75, 3.76, 32.07], [4.29, 1.53, 32.07], [2.72, 1.52, 29.7], [4.3, 3.83, 30.03], [2.75, 8.3, 41.04], [4.31, 6.07, 40.83], [2.74, 6.06, 38.8], [4.31, 8.3, 38.78], [2.74, 8.25, 36.54], [4.31, 6.02, 36.54], [2.75, 5.99, 34.33], [4.31, 8.23, 34.31], [2.75, 8.23, 32.07], [4.3, 6.0, 32.07], [2.72, 6.01, 29.71], [4.29, 8.27, 30.03]], "relaxed_positions_A": [[1.54, 8.49, 6.96], [2.68, 1.92, 7.78], [2.69, 6.33, 7.81], [1.32, 4.25, 7.13], [4.73, 6.3, 9.41], [0.09, 8.62, 9.37], [0.02, 4.15, 9.41], [4.75, 2.0, 9.6], [1.56, 4.1, 11.59], [3.13, 6.42, 11.7], [3.13, 1.95, 11.7], [1.57, 8.75, 11.8], [4.7, 1.9, 13.85], [0.0, 4.23, 13.94], [0.0, 8.7, 13.94], [4.7, 6.56, 14.03], [1.57, 8.65, 16.08], [3.13, 2.03, 16.18], [3.13, 6.5, 16.18], [1.57, 4.36, 16.27], [4.7, 6.45, 18.32], [0.0, 8.78, 18.41], [0.0, 4.31, 18.41], [4.7, 2.17, 18.5], [1.57, 4.26, 20.55], [3.13, 6.59, 20.65], [3.13, 2.11, 20.65], [1.57, 8.92, 20.74], [4.67, 2.05, 22.81], [6.24, 4.36, 22.87], [6.22, 8.86, 22.83], [4.72, 6.71, 22.96], [1.51, 8.79, 24.96], [3.07, 2.17, 25.14], [3.13, 6.7, 25.06], [1.59, 4.55, 25.17], [4.29, 6.84, 27.51], [0.62, 8.52, 27.56], [1.11, 4.56, 27.73], [4.44, 2.44, 27.63], [5.94, 4.34, 41.13], [1.24, 2.11, 40.93], [5.93, 2.1, 38.9], [1.23, 4.34, 38.87], [5.93, 4.29, 36.63], [1.24, 2.05, 36.63], [5.94, 1.55, 34.43], [1.23, 3.75, 34.22], [5.92, 3.71, 32.1], [1.24, 1.47, 32.1], [5.97, 1.49, 29.8], [1.23, 3.68, 30.04], [5.94, 8.81, 41.13], [1.24, 6.58, 40.93], [5.93, 6.57, 38.9], [1.23, 8.81, 38.87], [5.93, 8.76, 36.63], [1.24, 6.53, 36.63], [5.94, 6.01, 34.43], [1.23, 8.22, 34.23], [5.93, 8.18, 32.13], [1.23, 5.93, 32.08], [5.92, 5.98, 29.77], [1.22, 8.21, 30.09], [2.8, 4.34, 41.13], [4.37, 2.11, 40.93], [2.8, 2.1, 38.9], [4.36, 4.34, 38.87], [2.8, 4.29, 36.63], [4.37, 2.05, 36.63], [2.8, 1.55, 34.43], [4.36, 3.74, 34.2], [2.81, 3.71, 32.1], [4.36, 1.48, 32.06], [2.78, 1.48, 29.75], [4.36, 3.9, 30.0], [2.8, 8.81, 41.13], [4.37, 6.58, 40.93], [2.8, 6.57, 38.9], [4.36, 8.81, 38.87], [2.8, 8.76, 36.63], [4.37, 6.53, 36.63], [2.79, 6.01, 34.43], [4.37, 8.22, 34.22], [2.81, 8.19, 32.13], [4.36, 5.93, 32.08], [2.78, 5.99, 29.76], [4.35, 8.28, 30.04]], "largest_force_eV_per_A": 0.078}, "notes_on_the_results": {"warnings": ["The Fermi level has reached r²SCAN's own conduction band, whose carriers hold it back, so the barriers are less sure. The edges are read just behind the relaxed atoms.", "The crystals have begun to react or mix, and the values include that. These atoms have lost at least half of their shortest bonds to their own crystal, and are bonded to the other: 1 Zn of CdZnTe₂ (from Te to Ru) and 1 Te of CdZnTe₂ (from Cd to Ru)."]}, "run_times": ["structure search with the learned potential PET-MAD and D3 (88 atoms): 146 s on 16 vCPUs (AMD EPYC).", "r²SCAN+rVV10 potentials and edges of a bulk crystal in our DFT code (4 atoms): 5 s on 16 vCPUs (AMD EPYC).", "HSE06 band edges of a bulk crystal in our DFT code (4 atoms): 8 s on 16 vCPUs (AMD EPYC).", "r²SCAN+rVV10 relaxation of a slab in our DFT code, 3 runs (40 to 88 atoms): 32 to 806 s each on 16 vCPUs (AMD EPYC, Intel Xeon).", "r²SCAN+rVV10 single point of a slab in our DFT code, 3 runs (40 to 88 atoms): 59 to 320 s each on 16 vCPUs (AMD EPYC)."]}